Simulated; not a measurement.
{"series": "Core-level shifts of F in rock-salt MgO", "what_changes": "its site, its partner and the charge", "about": "These values are gathered from the members' own records, and the series may have further members that aren't given here. A pair of members is compared in the methods that have both. The methods disagree on it if two put it in opposite orders, each by more than any stated margin, and it's otherwise too close to tell if one is within that margin. Signs are counted likewise. A percentage is null where the mean size is within the margin. Agreement between methods doesn't show that they're right.", "quantities": [{"quantity": "its F 1s shift, against the line of F_O(+1) in the same crystal, in eV", "methods_and_checks": ["Each is a ΔSCF shift in VASP, with a whole core hole, on r²SCAN's structure in a cell of 160 sites, and is positive for a higher binding energy. A small v is a vacancy. This method missed its lab check: r²SCAN's shifts of hosts' atoms were a mean 56% off those measured for the same bonds at surfaces, at interfaces and in films, mostly too large at charged defects and too small at neutral ones, and its shifts of guests were 89% off. That of Si–H in silicon had the wrong sign, and no metal's line was checked."], "members": [{"member": "Al_Mg–F_O(0)", "note": "The F has 5 Mg at 1.81 to 2.36 Å.", "r²SCAN": -2.4, "HSE06": -2.37, "PBEsol": -2.13}, {"member": "B_Mg–F_O(+2)", "note": "The F has 5 Mg at 2.08 to 2.20 Å.", "r²SCAN": -0.15, "HSE06": -0.14, "PBEsol": -0.12}, {"member": "B_Mg–F_O(0)", "note": "The F has 3 Mg at 1.86 to 1.98 Å.", "r²SCAN": -2.05, "HSE06": -2.03, "PBEsol": -1.92}, {"member": "F_O–F_O(0)", "note": "The F has 4 Mg at 1.92 to 2.34 Å.", "r²SCAN": -2.16, "HSE06": -2.17, "PBEsol": -1.89}, {"member": "F_O–Ga_Mg(0)", "note": "The F has 5 Mg at 1.86 to 2.22 Å.", "r²SCAN": -1.81, "HSE06": -1.8, "PBEsol": -1.63}, {"member": "F_O–H_i(0)", "note": "The F has 3 Mg at 1.89 Å.", "r²SCAN": -2.02, "HSE06": -1.98, "PBEsol": -1.88}, {"member": "F_O–Li_Mg(0)", "note": "The F has 5 Mg at 2.12 to 2.19 Å and 1 Li at 2.34 Å.", "r²SCAN": -0.69, "HSE06": -0.68, "PBEsol": -0.66}, {"member": "F_O–N_O(0)", "note": "The F has 6 Mg at 2.14 to 2.28 Å.", "r²SCAN": -0.56, "HSE06": -0.55, "PBEsol": -0.54}, {"member": "F_O–Na_Mg(0)", "note": "The F has 5 Mg at 2.09 to 2.22 Å and 1 Na at 2.22 Å.", "r²SCAN": -0.59, "HSE06": -0.59, "PBEsol": -0.58}, {"member": "F_O–v_Mg(-1)", "note": "The F has 5 Mg at 2.06 to 2.18 Å.", "r²SCAN": -1.26, "HSE06": -1.24, "PBEsol": -1.21}, {"member": "F_O–v_O(+1)", "note": "The F has 6 Mg at 2.16 to 2.25 Å.", "r²SCAN": -0.25, "HSE06": -0.25, "PBEsol": -0.24}], "agreement": {"margin": 0.1, "all methods": {"on_each_member's_sign": {"agree": 11, "disagree": 0}, "on_each_pair's_order": {"agree": 49, "disagree": 0, "too_close_to_tell": 6}}, "HSE06 against r²SCAN": {"on_each_member's_sign": {"agree": 11, "disagree": 0}, "on_each_pair's_order": {"agree": 51, "disagree": 0, "too_close_to_tell": 4}, "mean_difference": 0.0127, "mean_absolute_difference_as_percent_of_the_mean_size": 1.1, "mean_absolute_difference_in_changes_between_members_as_percent_of_their_mean_size": 1.6}, "PBEsol against r²SCAN": {"on_each_member's_sign": {"agree": 11, "disagree": 0}, "on_each_pair's_order": {"agree": 49, "disagree": 0, "too_close_to_tell": 6}, "mean_difference": 0.104, "mean_absolute_difference_as_percent_of_the_mean_size": 8.2, "mean_absolute_difference_in_changes_between_members_as_percent_of_their_mean_size": 11.5}}}]}